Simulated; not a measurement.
{"formula": "Fr2CuNbS4", "space_group": "Fddd", "property": "Bader charges", "method": {"name": "r²SCAN+rVV10, with Bader's analysis of the density", "program": "our DFT code", "known_error": "In our tests on over 100 crystals, our DFT code's and VASP's mean charges of an element differed by 0.01 e in the median, and by about 0.3 e at most, in perchlorates, where our DFT code's match a calculation with all the electrons."}, "notes": ["A Bader charge is not an oxidation state: in a salt it's usually smaller, and in an alloy it also counts how the atoms share the space.", "Our own script averages the atoms' charges, and gives any maximum of the density on a bond between two like atoms of a non-metal or metalloid to those atoms.", "The values leave out spin–orbit coupling.", "The remaining notes are on the crystal's structure and ground state.", "Nearly all the compounds of Fr from which the hull is built are copies of like elements' compounds, so a missing competing phase is likelier than usual.", "r²SCAN+rVV10 puts Cu's and Ag's filled d levels too high, so such a compound's gap is typically 0.6 to 1.1 eV too narrow, and can close."], "values": {"mean_charges_e": {"Fr": 0.84, "Cu": 0.47, "Nb": 1.86, "S": -1.0}, "mean_basin_volumes_Å3": {"Fr": 42.5, "Cu": 13.8, "Nb": 14.1, "S": 33.7}}, "structure": {"origin_choice": 2, "cell": {"a": 5.599, "b": 14.327, "c": 24.699}, "sites": [["Fr", "16g", 0.125, 0.125, 0.3005], ["Cu", "8a", 0.125, 0.125, 0.125], ["Nb", "8b", 0.125, 0.125, 0.625], ["S", "32h", 0.121, 0.2829, 0.8236]], "relaxed_in": "r²SCAN+rVV10", "starting_structure": "a guess, made by putting other elements into another crystal's structure, with its cell estimated from like compounds, by learned potentials and a fit to DFT's volumes"}, "ground_state": {"method": "r²SCAN+rVV10", "program": "our DFT code", "energy_above_hull_meV_per_atom": 0, "magnetic_order": "none"}, "run_times": {"this_property": ["Our DFT code, r²SCAN+rVV10 single point with Bader charges (16 atoms, 80 k-points): 37 s on 16 vCPUs (Intel Xeon)."]}}